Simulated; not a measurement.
{"title": "Bi dissolved in TaB₂", "series": ["Bi in conducting borides, oxides and phosphides, on a metal's site", "Bi in conducting borides, oxides and phosphides, on a non-metal's site", "Guests in TaB₂, on the B site", "Guests in TaB₂, on the Ta site"], "method": "Plane-wave PAW DFT in our DFT code, in a neutral periodic cell of the ideal crystal, of fixed size, at 0 K, with no zero-point energy or spin–orbit coupling. The learned potential PET-OMat-S 1.0 proposed starting structures, and gives none of the values. r²SCAN relaxed them with quicker settings: a 2×2×2 k-mesh, a smearing of 0.2 eV, coarser grids, larger cores for a host's late metals, and plane waves that fade out around 390 eV. r²SCAN's energies are single points at those structures, on a 6×6×5 mesh (interpolated from a coarser one) with that cutoff at 390 eV and a search for lower electronic and magnetic states, and are extrapolated from a smearing of 0.1 eV to none. PBEsol, RPBE and optB86b-vdW gave single points on the coarse mesh, with spin only where r²SCAN has moments and with those structures stretched to each one's own lattice, and take r²SCAN's correction for the mesh. Tantalum has 13 valence electrons.", "definitions": "A solution energy is that of putting one guest atom in the crystal, and is positive where that costs energy. The guest comes from rhombohedral Bi. A removed host atom joins its own pure element (body-centred cubic Ta; α-rhombohedral B), so energies for different sites aren't for one equilibrium. A relaxation volume is by how much the defect would swell the crystal at a fixed shape (which the bulk modulus also assumes), from the cell's pressure. The strain energy is roughly what that swelling would take off the solution energy, and hasn't been taken off.", "known_errors": "These solution energies haven't been checked against measurements. In tests, a final mesh 1.6 times as dense moved 9 solution energies by 0.03 eV on average (0.9% of their size, and 0.06 eV at most). Cells of twice the size moved 15 solution energies by 0.05 eV on average (1.4% of their size, and 0.19 eV at most). VASP in our DFT code's place moved 9 solution energies by 0.01 eV on average (0.3% of their size, and 0.03 eV at most).", "host": {"name": "TaB₂", "structure": "AlB₂ type", "space_group": "P6/mmm (191)", "r²SCAN lattice constants, Å": [3.09, 3.09, 3.304], "r²SCAN bulk modulus, GPa": 315, "supercell": "192 sites, at least 12.36 Å from their images", "formation energy, eV per atom": {"r²SCAN": -0.68, "PBEsol": -0.71, "RPBE": -0.63, "optB86b-vdW": -0.66}, "r²SCAN mean Bader charges, e": {"Ta": 1.53, "B": -0.76}}, "sites": {"on the Ta site": {"solution energy, eV": {"against pure Ta": {"r²SCAN": 8.94, "PBEsol": 8.43, "RPBE": 8.18, "optB86b-vdW": 8.26}}, "agreement": "r²SCAN, PBEsol, RPBE and optB86b-vdW put it from 8.18 to 8.94 eV, a spread of 9% of r²SCAN's value.", "in r²SCAN": {"guest's nearest atoms' distances, Å": {"B": [2.52, 2.52, 2.52, 2.52, 2.52, 2.52, 2.52, 2.52, 2.52, 2.52, 2.52, 2.52], "Ta": [3.13, 3.13, 3.13, 3.13, 3.13, 3.13]}, "guest's Bader charge, e": 1.16, "guest's Bader volume, Å³": 14.0, "guest's moment, μB": 0.0, "relaxation volume, Å³": 11.6, "those distances in the perfect crystal, Å": {"B": [2.43, 2.43, 2.43, 2.43, 2.43, 2.43, 2.43, 2.43, 2.43, 2.43, 2.43, 2.43], "Ta": [3.09, 3.09, 3.09, 3.09, 3.09, 3.09]}, "guest's distance from the site, Å": 0.0, "largest move of a host atom, Å": 0.1, "strain energy of the fixed cell, eV": 0.08, "atoms around the guest (x y z from it, Å)": "B 0.00 -1.82 -1.74; B 0.00 -1.82 1.74; B 0.00 1.82 -1.74; B 0.00 1.82 1.74; B -1.58 -0.91 1.74; B -1.58 0.91 -1.74; B -1.58 -0.91 -1.74; B -1.58 0.91 1.74; B 1.58 -0.91 1.74; B 1.58 0.91 -1.74; B 1.58 -0.91 -1.74; B 1.58 0.91 1.74; Ta -3.13 0.00 -0.01; Ta 3.13 0.00 0.01; Ta -1.57 -2.71 0.00; Ta 1.57 -2.71 -0.01; Ta -1.57 2.71 0.00; Ta 1.57 2.71 0.00; Ta 0.00 0.00 -3.39; Ta 0.00 0.00 3.39"}}, "on the B site": {"solution energy, eV": {"against pure B": {"r²SCAN": 13.26, "PBEsol": 13.11, "RPBE": 12.8, "optB86b-vdW": 12.82}}, "agreement": "r²SCAN, PBEsol, RPBE and optB86b-vdW put it from 12.80 to 13.26 eV, a spread of 3% of r²SCAN's value.", "in r²SCAN": {"guest's nearest atoms' distances, Å": {"B": [2.16, 2.16, 2.17], "Ta": [2.7, 2.7, 2.7, 2.7, 2.7, 2.71]}, "guest's Bader charge, e": -0.67, "guest's Bader volume, Å³": 18.1, "guest's moment, μB": 0.0, "relaxation volume, Å³": 27.4, "those distances in the perfect crystal, Å": {"B": [1.78, 1.78, 1.78]}, "guest's distance from the site, Å": 0.01, "largest move of a host atom, Å": 0.39, "strain energy of the fixed cell, eV": 0.42, "atoms around the guest (x y z from it, Å)": "B -1.87 1.07 -0.01; B 1.87 1.07 -0.02; B 0.00 -2.17 -0.01; Ta 1.68 -0.98 1.87; Ta -1.68 -0.98 1.88; Ta -1.68 -0.97 -1.88; Ta 1.68 -0.97 -1.88; Ta 0.00 1.94 1.88; Ta 0.00 1.94 -1.89; B 1.57 2.71 -0.01; B -1.57 2.71 -0.01; B 1.57 -2.71 -0.01; B -1.57 -2.71 0.00; B 3.14 0.00 -0.01; B -3.14 0.00 0.00; B 0.00 0.00 3.32; B 0.00 0.00 -3.33"}}}, "notes_on_the_results": {"doubts": ["In r²SCAN this ideal crystal would gain by forming vacancies at any chemical potentials, so a real one probably differs from it, and nothing is given for an equilibrium."]}, "run_times": ["r²SCAN relaxation of the perfect supercell, in our DFT code (192 atoms): 106 s on 16 vCPUs (AMD EPYC).", "r²SCAN single points at the full cutoff, on the fine mesh with a search for lower electronic states, and on the coarse mesh, in our DFT code (192 atoms): 793 s on 16 vCPUs (AMD EPYC).", "single points in PBEsol, RPBE, optB86b-vdW, in our DFT code (192 atoms): 202 s on 8 vCPUs (AMD EPYC).", "relaxations of a reference crystal or molecule in each functional, in our DFT code, 8 runs (1 to 36 atoms): 5 to 50 s each on 8 vCPUs (AMD EPYC, Intel Xeon 6975P-C).", "a search for single sites' forms with the learned potential PET-OMat-S 1.0, which only proposes structures, 2 runs (192 atoms): 132 to 135 s each on 4 vCPUs (AMD EPYC).", "r²SCAN relaxations of one site, in our DFT code, 2 runs (192 atoms): 152 to 178 s each on 8 vCPUs (AMD EPYC 9755).", "r²SCAN single points at the full cutoff, on the fine mesh with a search for lower electronic states, and on the coarse mesh, in our DFT code, 2 runs (192 atoms): 31 to 33 s each on one H100.", "single points in PBEsol, RPBE, optB86b-vdW, in our DFT code, 2 runs (192 atoms): 10 to 11 s each on one H100."]}